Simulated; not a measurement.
{"series": "Tensile strength of the Σ5 (210)[001] symmetric tilt boundary of Ni (fcc) with guests, at 7.4 atoms per nm²", "what_changes": "the guest", "about": "These values are gathered from the members' own records, and the series may have further members that aren't given here. A pair of members is compared in the methods that have both. The methods disagree on it if two put it in opposite orders, each by more than any stated margin, and it's otherwise too close to tell if one is within that margin. Signs are counted likewise. A percentage is null where the mean size is within the margin. Agreement between methods doesn't show that they're right.", "quantities": [{"quantity": "the ideal tensile strength, in GPa", "methods_and_checks": ["Plane-wave PAW DFT in VASP 6.6.1 (our patched build, which its runs name), at 0 K, without vibrations or spin–orbit coupling. A periodic bicrystal is stretched along its boundaries' normal, with its width held at the bulk's and no shear strain, and its atoms are relaxed at each step. The strength is the highest normal stress on that path. r²SCAN, PBEsol and RPBE each have a path of their own, on their own lattice and with their own random shaking. The cell is too small for a crack or a dislocation to start locally, so this is an ideal strength, far above a real one. In our tests, other shaking and a finer k-mesh changed 15 strengths of six boundaries by a median 2%, but one by over 10% (Cu with Bi), and moved Cu's stresses before the peak by up to 9% of its strength, and Al's by about 5%. Merely rerunning an Ir boundary that rearranges changed its strength by up to 12%. Doubling the cell's narrow side lowered the strength of Mo's Σ5 (310) by 11%, and made the Σ3 (111) of Mo and W give way sooner too, but didn't change that of NiAl's Σ5 (310). A second code, our DFT code, with the unstretched cell's height and shear relaxed, gave seven r²SCAN strengths from 5% lower to 0.5% higher. This sort passed its lab check, of the sign of a guest's effect in metals, but with no margin. By the median of two or three boundaries, r²SCAN had the right sign for 36 of 37 pairs of guest and metal that mechanical tests find embrittled, and for 4 of 6 that they find strengthened. Three of those six changes are within 2% of zero, and it wrongly has Th weaken Ir by about 30%. Two more pairs had too few values. Most of the measurements are loose, and the strengths' sizes are unchecked."], "members": [{"member": "H as an interstitial"}, {"member": "Li in place of Ni"}, {"member": "B as an interstitial"}, {"member": "S in place of Ni"}, {"member": "Se in place of Ni"}, {"member": "Sn in place of Ni"}, {"member": "Sb in place of Ni"}, {"member": "Te in place of Ni"}, {"member": "Tl in place of Ni"}, {"member": "Pb in place of Ni"}, {"member": "Bi in place of Ni"}]}, {"quantity": "its change from that of the clean boundary, in per cent", "methods_and_checks": ["Plane-wave PAW DFT in VASP 6.6.1 (our patched build, which its runs name), at 0 K, without vibrations or spin–orbit coupling. A periodic bicrystal is stretched along its boundaries' normal, with its width held at the bulk's and no shear strain, and its atoms are relaxed at each step. The strength is the highest normal stress on that path. r²SCAN, PBEsol and RPBE each have a path of their own, on their own lattice and with their own random shaking. The cell is too small for a crack or a dislocation to start locally, so this is an ideal strength, far above a real one. In our tests, other shaking and a finer k-mesh changed 15 strengths of six boundaries by a median 2%, but one by over 10% (Cu with Bi), and moved Cu's stresses before the peak by up to 9% of its strength, and Al's by about 5%. Merely rerunning an Ir boundary that rearranges changed its strength by up to 12%. Doubling the cell's narrow side lowered the strength of Mo's Σ5 (310) by 11%, and made the Σ3 (111) of Mo and W give way sooner too, but didn't change that of NiAl's Σ5 (310). A second code, our DFT code, with the unstretched cell's height and shear relaxed, gave seven r²SCAN strengths from 5% lower to 0.5% higher. This sort passed its lab check, of the sign of a guest's effect in metals, but with no margin. By the median of two or three boundaries, r²SCAN had the right sign for 36 of 37 pairs of guest and metal that mechanical tests find embrittled, and for 4 of 6 that they find strengthened. Three of those six changes are within 2% of zero, and it wrongly has Th weaken Ir by about 30%. Two more pairs had too few values. Most of the measurements are loose, and the strengths' sizes are unchecked."], "members": [{"member": "H as an interstitial"}, {"member": "Li in place of Ni"}, {"member": "B as an interstitial"}, {"member": "S in place of Ni"}, {"member": "Se in place of Ni"}, {"member": "Sn in place of Ni"}, {"member": "Sb in place of Ni"}, {"member": "Te in place of Ni"}, {"member": "Tl in place of Ni"}, {"member": "Pb in place of Ni"}, {"member": "Bi in place of Ni"}]}]}